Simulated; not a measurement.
{"subject": "Diffusion of H as an interstitial along the Σ3 (112)[1-10] symmetric tilt boundary of CoSi2 (fluorite)", "series": ["Interstitials diffusing along the Σ3 (112)[1-10] symmetric tilt boundary of CoSi2 (fluorite), in which the moving element changes", "Diffusion of H as an interstitial along grain boundaries of CoSi2 (fluorite), in which the boundary changes"], "method": "Plane-wave PAW r²SCAN, at a cutoff of 510 eV, with no spin–orbit coupling, zero-point energy, tunnelling or entropy. The periodic cell has 198 sites and one defect, 9.2 Å from its images. Its size is fixed, as are the atoms at its second boundary, 12.1 Å away. The perfect crystal's cell has 96 sites, and meshes that are about as dense. A learned potential proposed the defect's forms and the hops between them, some of several atoms at once, within about 4.5 Å of the boundary. An optimiser of ours then relaxed on r²SCAN's forces the forms that might be lowest, and the forms and saddles of the lowest routes, aiming at 0.03 eV/Å, on 4 k-points and with a Gaussian smearing of 0.25 eV. Those runs had no spin. Hops in which atoms pass from site to site in a ring round the cell, or that take an antisite about half its width from the rest of the defect, were left out. Each relaxed hop was traced from end to end, in steps that move no atom by more than about 0.7 Å, so a short one may have no points but its ends and its top. No frequencies were calculated. Each energy is a single point on 24 k-points, with a search for lower electronic states, extrapolated from a smearing of 0.15 eV. There the program solves a few k-points and interpolates to the rest, and the search's trials take a coarser mesh. The other methods are such single points on r²SCAN's deciding structures, on 24 k-points, scaled to their own volume of CoSi2: PBEsol (480 eV, lengths × 0.9993) and RPBE (480 eV, lengths × 1.0144). Lengths, charges and moments are r²SCAN's. A route is a chain of hops that carries H on without end, at least partly along the named direction, and its migration barrier is its highest point over that defect's lowest form. Each migration barrier counts from the lowest state in its own cell, so where the boundary binds the mover it can have a higher one than the crystal and still carry more.", "known_errors": "In random cases without a gap, a second search, twice as hard and on another potential, changed the easiest direction's value by 0.03 eV on average (2% of the mean value), and by over 0.1 eV in 4 of 32, and the other direction's by 0.02 eV on average (1% of the mean value), and by over 0.1 eV in 3 of 32. In tests, mostly of metals' grain boundaries, a new search in a cell of about twice the area changed the easiest direction's value by 0.15 eV on average (8% of the mean value), and by over 0.1 eV in 7 of 12, and the other direction's by 0.13 eV on average (6% of the mean value), and by over 0.1 eV in 3 of 11. One ordered boundary or interface at 0 K isn't a real one, which is more disordered and has many routes. ", "lab_check": "Too few measurements could be compared to pass or fail our migration barriers in conducting compounds. The mean error of r²SCAN was 1.56 eV for 3 loosely measured activation energies of guests in films of TiN (205% of their size, with all of ours too high). Such measurements disagree widely, and a film may have open gaps between its grains.", "clean_boundary": {"method": "r²SCAN", "crystal": "fluorite", "sigma": 3, "disorientation_deg": 60.0, "energy_J_m2": 0.712, "excess_volume_A": 0.14, "roomiest_hole_radius_A": 2.33, "roomiest_hole_radius_in_the_bulk_A": 2.3, "repeat_in_coincidence_cells": 1, "found_by": "A search of 869 trials on interatomic potentials, ranked by the learned PET-MAD, varied the grains' slide, the boundary's number of atoms and its repeat, at the crystal's composition. r²SCAN relaxed the lowest candidates, and this is the lowest of those that ended soundly, or the simplest that ties with it."}, "in_the_perfect_crystal": [{"defect": "H as an interstitial", "searched": {"PET-MAD": {"starts": 19, "forms": 1, "paths": 6}, "r²SCAN": {"forms": 1, "paths": 1, "further_tops_looked_at": 1}}, "forms": [{"form": "A", "H": {"neighbours_A": {"Co": [1.45], "Si": [1.99, 1.99, 2.0, 2.0]}, "next_atom_beyond_those_A": 2.88, "Voronoi_volume_A3": 8.7, "Bader_charge_e": -0.3}, "over_the_lowest_form_eV": {"r²SCAN": 0.0}}], "main_hops": [{"hop": 1, "between_forms": ["A", "A"], "atoms_that_move_A": [["H", 2.69]], "H_at_the_top": {"neighbours_A": {"Si": [1.63, 1.63], "Co": [1.69, 1.83]}, "next_atom_beyond_those_A": 2.85, "Voronoi_volume_A3": 9.1, "Bader_charge_e": -0.67}, "top_over_its_two_ends_eV": {"r²SCAN": [0.2, 0.2]}, "top_over_the_lowest_form_eV": {"r²SCAN": 0.2}}], "lowest_route_in_any_direction": {"hops_in_a_repeat": 2, "repeat_A": 3.76, "highest_hop": 1, "migration_barrier_eV": {"r²SCAN": 0.2, "PBEsol": 0.3, "RPBE": 0.21}}}], "at_the_boundary": [{"defect": "H as an interstitial", "searched": {"PET-MAD": {"starts": 113, "forms": 49, "paths": 600}, "r²SCAN": {"forms": 13, "paths": 12, "further_tops_looked_at": 31}}, "forms": [{"form": "A", "H": {"height_A": 0.17, "neighbours_A": {"Co": [1.52], "Si": [1.77]}, "next_atom_beyond_those_A": 2.28, "Voronoi_volume_A3": 11.2, "Bader_charge_e": -0.38}, "over_the_lowest_form_eV": {"r²SCAN": 0.0}}, {"form": "B", "H": {"height_A": 0.06, "neighbours_A": {"Si": [1.7, 1.7]}, "next_atom_beyond_those_A": 2.37, "Voronoi_volume_A3": 11.2, "Bader_charge_e": -0.68}, "over_the_lowest_form_eV": {"r²SCAN": 0.21}}, {"form": "C", "H": {"height_A": 0.52, "neighbours_A": {"Co": [1.55], "Si": [1.7, 1.78]}, "next_atom_beyond_those_A": 2.26, "Voronoi_volume_A3": 10.3, "Bader_charge_e": -0.6}, "over_the_lowest_form_eV": {"r²SCAN": 0.24}}, {"form": "D", "H": {"height_A": 1.06, "neighbours_A": {"Co": [1.6, 1.82], "Si": [1.85, 1.91]}, "next_atom_beyond_those_A": 2.61, "Voronoi_volume_A3": 9.9, "Bader_charge_e": -0.3}, "over_the_lowest_form_eV": {"r²SCAN": 0.28}}, {"form": "E", "H": {"height_A": 1.06, "neighbours_A": {"Co": [1.65, 1.74], "Si": [1.81, 1.92]}, "next_atom_beyond_those_A": 2.54, "Voronoi_volume_A3": 8.7, "Bader_charge_e": -0.32}, "over_the_lowest_form_eV": {"r²SCAN": 0.34}}, {"form": "F", "H": {"height_A": 2.45, "neighbours_A": {"Co": [1.44]}, "next_atom_beyond_those_A": 2.01, "Voronoi_volume_A3": 8.8, "Bader_charge_e": -0.23}, "over_the_lowest_form_eV": {"r²SCAN": 0.42}}, {"form": "G", "H": {"height_A": 1.92, "neighbours_A": {"Co": [1.7, 1.7], "Si": [1.7, 1.73]}, "next_atom_beyond_those_A": 2.68, "Voronoi_volume_A3": 8.8, "Bader_charge_e": -0.51}, "over_the_lowest_form_eV": {"r²SCAN": 0.59}}], "main_hops": [{"hop": 1, "between_forms": ["A", "A"], "atoms_that_move_A": [["H", 1.34]], "H_at_the_top": {"height_A": 0.23, "neighbours_A": {"Co": [1.77, 1.78], "Si": [1.93, 2.1]}, "next_atom_beyond_those_A": 2.62, "Voronoi_volume_A3": 10.7, "Bader_charge_e": -0.25}, "top_over_its_two_ends_eV": {"r²SCAN": [0.21, 0.21]}, "top_over_the_lowest_form_eV": {"r²SCAN": 0.21}}, {"hop": 2, "between_forms": ["D", "A"], "atoms_that_move_A": [["H", 1.05]], "H_at_the_top": {"height_A": 1.06, "neighbours_A": {"Co": [1.6, 1.82], "Si": [1.85, 1.91]}, "next_atom_beyond_those_A": 2.61, "Voronoi_volume_A3": 9.9, "Bader_charge_e": -0.3}, "top": "Its higher end, as no barrier was found between the two.", "top_over_its_two_ends_eV": {"r²SCAN": [0.0, 0.28]}, "top_over_the_lowest_form_eV": {"r²SCAN": 0.28}}, {"hop": 3, "between_forms": ["D", "D"], "atoms_that_move_A": [["H", 1.35]], "H_at_the_top": {"height_A": 1.15, "neighbours_A": {"Co": [1.62, 1.72], "Si": [1.7, 1.79]}, "next_atom_beyond_those_A": 2.96, "Voronoi_volume_A3": 10.1, "Bader_charge_e": -0.52}, "top_over_its_two_ends_eV": {"r²SCAN": [0.06, 0.06]}, "top_over_the_lowest_form_eV": {"r²SCAN": 0.34}}, {"hop": 4, "between_forms": ["G", "F"], "atoms_that_move_A": [["H", 1.13]], "H_at_the_top": {"height_A": 2.04, "neighbours_A": {"Co": [1.55, 2.01], "Si": [1.72, 1.75]}, "next_atom_beyond_those_A": 2.59, "Voronoi_volume_A3": 8.8, "Bader_charge_e": -0.46}, "top_over_its_two_ends_eV": {"r²SCAN": [0.03, 0.2]}, "top_over_the_lowest_form_eV": {"r²SCAN": 0.62}}, {"hop": 5, "between_forms": ["G", "C"], "atoms_that_move_A": [["H", 2.08]], "H_at_the_top": {"height_A": 1.25, "neighbours_A": {"Co": [1.55, 2.07], "Si": [1.67, 1.72]}, "next_atom_beyond_those_A": 2.56, "Voronoi_volume_A3": 8.9, "Bader_charge_e": -0.59}, "top_over_its_two_ends_eV": {"r²SCAN": [0.07, 0.42]}, "top_over_the_lowest_form_eV": {"r²SCAN": 0.66}}, {"hop": 6, "between_forms": ["B", "C"], "atoms_that_move_A": [["H", 2.0]], "H_at_the_top": {"height_A": 0.18, "neighbours_A": {"Si": [1.72, 1.77, 1.84]}, "next_atom_beyond_those_A": 2.27, "Voronoi_volume_A3": 11.1, "Bader_charge_e": -0.67}, "top_over_its_two_ends_eV": {"r²SCAN": [0.48, 0.44]}, "top_over_the_lowest_form_eV": {"r²SCAN": 0.68}}, {"hop": 7, "between_forms": ["A", "E"], "atoms_that_move_A": [["H", 3.35]], "H_at_the_top": {"height_A": 1.09, "neighbours_A": {"Co": [1.52], "Si": [1.65, 1.72]}, "next_atom_beyond_those_A": 2.5, "Voronoi_volume_A3": 10.3, "Bader_charge_e": -0.7}, "top_over_its_two_ends_eV": {"r²SCAN": [0.75, 0.41]}, "top_over_the_lowest_form_eV": {"r²SCAN": 0.75}}], "lowest_route_along_[1-10]": {"hops_in_a_repeat": 4, "repeat_A": {"[1-10]": 3.76, "[11-1]": 0.0}, "highest_hop": 3, "migration_barrier_eV": {"r²SCAN": 0.34, "PBEsol": 0.4, "RPBE": 0.36}}, "lowest_route_along_[11-1]": {"hops_in_a_repeat": 7, "repeat_A": {"[1-10]": 3.76, "[11-1]": 9.21}, "highest_hop": 7, "migration_barrier_eV": {"r²SCAN": 0.75, "PBEsol": 0.82, "RPBE": 0.69}}}], "result": {"in the perfect crystal": {"migration_barrier_eV": {"r²SCAN": 0.2, "PBEsol": 0.3, "RPBE": 0.21}}, "along [1-10]": {"migration_barrier_eV": {"r²SCAN": 0.34, "PBEsol": 0.4, "RPBE": 0.36}}, "along [11-1]": {"migration_barrier_eV": {"r²SCAN": 0.75, "PBEsol": 0.82, "RPBE": 0.69}}, "segregation_energy_eV_negative_if_bound": {"r²SCAN": -0.46, "PBEsol": -0.44, "RPBE": -0.43}, "easiest_top_over_the_lowest_state_in_the_perfect_crystal_eV": {"r²SCAN": -0.12, "PBEsol": -0.04, "RPBE": -0.08}, "easiest_direction_less_the_perfect_crystal_eV": {"r²SCAN": 0.13, "PBEsol": 0.1, "RPBE": 0.15}, "agreement": "The methods agree on the sign. In r²SCAN, PBEsol and RPBE the migration barrier is higher along the boundary. They span 0.05 eV, or 33% of the largest.", "with_the_segregation_energy_counted": {"about": "That difference plus the segregation energy is the change in the activation energy of the flux that this defect carries, while it's dilute and in equilibrium with the perfect crystal. A strongly bound one soon fills its sites, and then gains less. Another defect may carry more.", "easiest_direction_less_the_perfect_crystal_eV": {"r²SCAN": -0.33, "PBEsol": -0.34, "RPBE": -0.29}, "agreement": "The methods agree on the sign. In r²SCAN, PBEsol and RPBE that flux has a lower activation energy along the boundary. They span 0.05 eV, or 15% of the largest."}, "log10_rates": {"about": "The common logarithm of (kT/h) exp(−E/kT), per second, with that migration barrier as E. The prefactor is assumed, and entropies and correlation are left out, so it may be off by a few powers of ten. It's for a defect that is already there.", "at_100_C": {"easiest direction": {"r²SCAN": 8.3, "PBEsol": 7.5, "RPBE": 8.0, "spread": 0.8}, "perfect crystal": {"r²SCAN": 10.2, "PBEsol": 8.8, "RPBE": 10.1, "spread": 1.4}}, "at_400_C": {"easiest direction": {"r²SCAN": 10.6, "PBEsol": 10.2, "RPBE": 10.5, "spread": 0.4}, "perfect crystal": {"r²SCAN": 11.6, "PBEsol": 10.9, "RPBE": 11.6, "spread": 0.7}}}}, "structures": {"of": "H as an interstitial, at the boundary, relaxed in r²SCAN", "cell_A": [[11.276, 0.0, 0.0], [0.0, 9.2068, 0.0], [0.0, 0.0, 24.1439]], "boundary_at_z_A": 12.07, "symbols": "Si Co Si Si Si Co Si Co Si Si Co Si Si Si Co Si Co Si Si Co Si Si Si Co Si Co Si Co Si Si Si Co Si Si Si Co Co Si Si Si Si Co Si Co Si Co Si Si Si Si Co Si Si Co Si Co Si Si Co Si Co Si Si Si Co Si Si Co Si Co Si Si Si Si Co Si Co Si Co Si Si Si Si Co Co Si Si Si Co Si Si Si Co Co Si Si Si Si Co Si Co Si Co Si Si Si Si Co Si Si Co Si Co Si Si Co Si Co Si Si Si Co Si Si Co Si Co Si Si Si Si Co Si Co Si Co Si Si Si Si Co Co Si Si Si Co Si Si Si Co Co Si Si Si Si Co Si Co Si Co Si Si Si Si Co Si Si Co Si Co Si Si Co Si Co Si Si Si Co Si Si Co Si Co Si Si Si Si Co Si Co Si Co Si Si Si Si Co H", "lowest_form_A": [[0.94, 2.66, 0.97], [0.94, 4.94, 1.14], [0.94, 7.25, 1.17], [0.94, 2.05, 22.77], [0.94, 6.71, 22.86], [0.94, 4.34, 22.95], [2.82, 5.31, 23.99], [2.82, 7.7, 24.0], [2.82, 0.88, 24.14], [4.7, 2.66, 0.97], [4.7, 4.94, 1.14], [4.7, 7.25, 1.17], [4.7, 2.05, 22.77], [4.7, 6.71, 22.86], [4.7, 4.34, 22.95], [6.58, 5.31, 23.99], [6.58, 7.7, 24.0], [6.58, 0.88, 24.14], [8.46, 2.66, 0.97], [8.46, 4.94, 1.14], [8.46, 7.25, 1.17], [8.46, 2.05, 22.77], [8.46, 6.71, 22.86], [8.46, 4.34, 22.95], [10.34, 5.31, 23.99], [10.34, 7.7, 24.0], [10.34, 0.88, 24.14], [2.82, 1.85, 2.0], [2.82, 8.72, 2.09], [2.82, 4.17, 2.21], [0.94, 1.12, 3.19], [0.94, 8.04, 3.24], [0.94, 5.71, 3.27], [2.82, 2.61, 4.25], [2.82, 7.24, 4.34], [2.82, 4.93, 4.34], [0.94, 1.86, 5.35], [0.94, 8.77, 5.42], [0.94, 4.16, 5.41], [2.82, 1.09, 6.44], [2.82, 5.7, 6.51], [2.82, 8.0, 6.51], [0.94, 2.62, 7.53], [0.94, 4.92, 7.59], [0.94, 7.22, 7.57], [2.82, 1.85, 8.62], [2.81, 8.75, 8.65], [2.82, 4.15, 8.67], [0.94, 1.05, 9.64], [0.93, 5.6, 9.75], [0.91, 7.96, 9.78], [2.8, 7.14, 10.67], [2.85, 2.52, 10.76], [2.81, 4.86, 10.88], [0.95, 3.86, 11.96], [1.05, 1.46, 11.96], [0.96, 8.31, 12.02], [2.81, 6.61, 13.03], [2.82, 4.35, 13.25], [2.87, 2.07, 13.28], [0.92, 7.39, 14.06], [0.93, 0.5, 14.22], [0.92, 5.06, 14.29], [2.81, 8.11, 15.26], [2.82, 1.19, 15.32], [2.81, 3.54, 15.36], [0.93, 6.61, 16.32], [0.93, 4.29, 16.43], [0.94, 1.98, 16.43], [2.81, 7.35, 17.42], [2.82, 0.44, 17.49], [2.82, 5.05, 17.5], [0.94, 8.11, 18.52], [0.94, 3.51, 18.59], [0.94, 1.21, 18.59], [2.82, 6.57, 19.6], [2.82, 4.26, 19.68], [2.82, 1.97, 19.68], [0.94, 7.33, 20.69], [0.94, 0.44, 20.73], [0.94, 5.04, 20.74], [2.82, 8.11, 21.72], [2.82, 3.58, 21.84], [2.82, 1.18, 21.91], [6.58, 1.85, 2.0], [6.58, 8.72, 2.09], [6.58, 4.17, 2.21], [4.7, 1.12, 3.19], [4.7, 8.05, 3.24], [4.7, 5.71, 3.27], [6.58, 2.62, 4.25], [6.58, 7.24, 4.34], [6.58, 4.93, 4.35], [4.7, 1.87, 5.35], [4.7, 8.77, 5.42], [4.7, 4.17, 5.42], [6.58, 1.1, 6.45], [6.58, 5.7, 6.52], [6.58, 8.0, 6.52], [4.7, 2.63, 7.54], [4.7, 4.93, 7.61], [4.7, 7.23, 7.6], [6.58, 1.86, 8.63], [6.58, 8.76, 8.66], [6.58, 4.15, 8.68], [4.7, 1.09, 9.67], [4.7, 5.62, 9.77], [4.69, 8.01, 9.82], [6.57, 7.15, 10.69], [6.6, 2.5, 10.79], [6.58, 4.87, 10.89], [4.68, 3.92, 11.93], [4.74, 1.57, 11.95], [4.71, 8.36, 12.04], [6.57, 6.57, 13.04], [6.57, 4.29, 13.23], [6.61, 1.98, 13.26], [4.69, 7.4, 14.06], [4.7, 0.52, 14.15], [4.7, 5.07, 14.29], [6.58, 8.1, 15.27], [6.58, 1.18, 15.32], [6.57, 3.51, 15.35], [4.69, 6.61, 16.32], [4.7, 4.3, 16.43], [4.7, 1.98, 16.43], [6.57, 7.35, 17.43], [6.58, 0.44, 17.49], [6.58, 5.05, 17.5], [4.69, 8.11, 18.52], [4.7, 3.51, 18.59], [4.7, 1.21, 18.59], [6.58, 6.56, 19.6], [6.58, 4.26, 19.68], [6.57, 1.97, 19.68], [4.7, 7.33, 20.69], [4.7, 0.44, 20.73], [4.7, 5.04, 20.74], [6.58, 8.1, 21.72], [6.58, 3.58, 21.84], [6.58, 1.18, 21.91], [10.34, 1.85, 2.0], [10.34, 8.72, 2.09], [10.34, 4.17, 2.21], [8.46, 1.13, 3.19], [8.45, 8.05, 3.24], [8.46, 5.71, 3.27], [10.34, 2.61, 4.25], [10.33, 7.24, 4.34], [10.33, 4.93, 4.34], [8.46, 1.87, 5.36], [8.45, 8.77, 5.42], [8.46, 4.17, 5.42], [10.34, 1.09, 6.45], [10.33, 5.69, 6.51], [10.33, 8.0, 6.5], [8.46, 2.63, 7.54], [8.46, 4.93, 7.61], [8.45, 7.23, 7.6], [10.34, 1.85, 8.63], [10.32, 8.75, 8.64], [10.34, 4.14, 8.67], [8.46, 1.08, 9.67], [8.46, 5.61, 9.77], [8.45, 8.0, 9.82], [10.33, 7.12, 10.69], [10.37, 2.47, 10.8], [10.35, 4.83, 10.89], [8.45, 3.9, 11.93], [8.5, 1.53, 11.95], [8.46, 8.35, 12.05], [10.32, 6.55, 13.05], [10.32, 4.28, 13.24], [10.39, 1.97, 13.25], [8.45, 7.38, 14.07], [8.46, 0.51, 14.17], [8.45, 5.05, 14.29], [10.32, 8.1, 15.27], [10.33, 1.18, 15.33], [10.33, 3.51, 15.35], [8.45, 6.6, 16.32], [8.45, 4.29, 16.43], [8.45, 1.98, 16.43], [10.33, 7.35, 17.43], [10.33, 0.44, 17.5], [10.33, 5.04, 17.5], [8.45, 8.11, 18.52], [8.46, 3.5, 18.59], [8.45, 1.2, 18.6], [10.34, 6.56, 19.6], [10.33, 4.26, 19.68], [10.34, 1.97, 19.68], [8.46, 7.33, 20.69], [8.46, 0.43, 20.73], [8.46, 5.04, 20.74], [10.34, 8.1, 21.72], [10.34, 3.57, 21.84], [10.34, 1.18, 21.91], [2.15, 0.4, 11.9]], "top_of_the_easiest_route_A": [[0.94, 2.66, 0.97], [0.94, 4.94, 1.14], [0.94, 7.25, 1.17], [0.94, 2.05, 22.77], [0.94, 6.71, 22.86], [0.94, 4.34, 22.95], [2.82, 5.31, 23.99], [2.82, 7.7, 24.0], [2.82, 0.88, 24.14], [4.7, 2.66, 0.97], [4.7, 4.94, 1.14], [4.7, 7.25, 1.17], [4.7, 2.05, 22.77], [4.7, 6.71, 22.86], [4.7, 4.34, 22.95], [6.58, 5.31, 23.99], [6.58, 7.7, 24.0], [6.58, 0.88, 24.14], [8.46, 2.66, 0.97], [8.46, 4.94, 1.14], [8.46, 7.25, 1.17], [8.46, 2.05, 22.77], [8.46, 6.71, 22.86], [8.46, 4.34, 22.95], [10.34, 5.31, 23.99], [10.34, 7.7, 24.0], [10.34, 0.88, 24.14], [2.82, 1.85, 2.0], [2.82, 8.72, 2.09], [2.82, 4.18, 2.21], [0.94, 1.14, 3.18], [0.94, 8.06, 3.25], [0.94, 5.72, 3.26], [2.82, 2.64, 4.24], [2.82, 7.26, 4.35], [2.82, 4.95, 4.34], [0.94, 1.9, 5.34], [0.94, 8.8, 5.41], [0.94, 4.2, 5.41], [2.82, 1.13, 6.43], [2.82, 5.73, 6.5], [2.82, 8.03, 6.52], [0.94, 2.7, 7.49], [0.94, 4.99, 7.6], [0.94, 7.28, 7.62], [2.82, 1.9, 8.59], [2.82, 8.79, 8.66], [2.82, 4.19, 8.65], [0.94, 1.2, 9.52], [0.94, 5.64, 9.76], [0.94, 8.06, 9.88], [2.83, 7.15, 10.71], [2.83, 2.51, 10.78], [2.82, 4.87, 10.88], [0.94, 3.89, 11.91], [0.94, 1.51, 11.92], [0.94, 8.14, 12.15], [2.83, 6.5, 13.06], [2.81, 4.24, 13.22], [2.82, 1.93, 13.24], [0.94, 7.3, 14.13], [0.94, 0.46, 14.16], [0.94, 4.99, 14.3], [2.82, 8.05, 15.28], [2.81, 1.13, 15.32], [2.82, 3.46, 15.34], [0.94, 6.54, 16.36], [0.94, 4.23, 16.43], [0.94, 1.93, 16.42], [2.82, 7.31, 17.44], [2.82, 0.4, 17.49], [2.82, 5.0, 17.5], [0.94, 8.08, 18.52], [0.94, 3.47, 18.59], [0.94, 1.17, 18.59], [2.82, 6.54, 19.61], [2.82, 4.23, 19.68], [2.82, 1.94, 19.68], [0.94, 7.32, 20.69], [0.94, 0.42, 20.73], [0.94, 5.02, 20.74], [2.82, 8.09, 21.72], [2.82, 3.56, 21.84], [2.82, 1.17, 21.91], [6.58, 1.85, 2.0], [6.58, 8.72, 2.09], [6.58, 4.18, 2.21], [4.7, 1.14, 3.19], [4.7, 8.06, 3.25], [4.7, 5.72, 3.26], [6.58, 2.63, 4.24], [6.58, 7.26, 4.35], [6.58, 4.95, 4.34], [4.7, 1.89, 5.34], [4.7, 8.79, 5.42], [4.7, 4.19, 5.42], [6.58, 1.12, 6.44], [6.58, 5.73, 6.5], [6.58, 8.03, 6.52], [4.7, 2.67, 7.52], [4.7, 4.98, 7.6], [4.7, 7.26, 7.61], [6.57, 1.89, 8.61], [6.57, 8.78, 8.66], [6.58, 4.18, 8.66], [4.7, 1.12, 9.63], [4.7, 5.64, 9.76], [4.69, 8.04, 9.85], [6.57, 7.16, 10.7], [6.57, 2.5, 10.78], [6.57, 4.87, 10.88], [4.7, 3.89, 11.92], [4.7, 1.5, 11.92], [4.7, 8.32, 12.08], [6.57, 6.53, 13.04], [6.57, 4.26, 13.22], [6.57, 1.94, 13.24], [4.69, 7.34, 14.08], [4.7, 0.47, 14.16], [4.7, 5.01, 14.28], [6.57, 8.06, 15.27], [6.57, 1.14, 15.32], [6.57, 3.47, 15.34], [4.7, 6.56, 16.33], [4.69, 4.25, 16.42], [4.69, 1.94, 16.42], [6.57, 7.31, 17.43], [6.58, 0.41, 17.49], [6.57, 5.01, 17.49], [4.7, 8.08, 18.52], [4.7, 3.48, 18.58], [4.7, 1.18, 18.59], [6.58, 6.54, 19.6], [6.58, 4.24, 19.67], [6.58, 1.94, 19.68], [4.7, 7.32, 20.69], [4.7, 0.42, 20.73], [4.7, 5.03, 20.74], [6.58, 8.1, 21.72], [6.58, 3.57, 21.84], [6.58, 1.17, 21.91], [10.34, 1.85, 2.0], [10.34, 8.72, 2.09], [10.34, 4.18, 2.21], [8.46, 1.14, 3.19], [8.46, 8.06, 3.25], [8.46, 5.72, 3.26], [10.33, 2.64, 4.24], [10.34, 7.26, 4.35], [10.34, 4.95, 4.34], [8.45, 1.89, 5.34], [8.46, 8.79, 5.42], [8.46, 4.19, 5.42], [10.33, 1.13, 6.43], [10.33, 5.73, 6.5], [10.34, 8.03, 6.52], [8.45, 2.67, 7.52], [8.45, 4.98, 7.6], [8.45, 7.27, 7.61], [10.33, 1.9, 8.59], [10.33, 8.79, 8.66], [10.33, 4.19, 8.65], [8.45, 1.12, 9.63], [8.45, 5.64, 9.76], [8.45, 8.04, 9.85], [10.32, 7.15, 10.71], [10.32, 2.51, 10.78], [10.33, 4.87, 10.88], [8.45, 3.89, 11.92], [8.45, 1.5, 11.92], [8.45, 8.32, 12.08], [10.32, 6.5, 13.06], [10.34, 4.24, 13.22], [10.33, 1.93, 13.24], [8.45, 7.34, 14.08], [8.45, 0.47, 14.16], [8.45, 5.01, 14.28], [10.33, 8.05, 15.28], [10.33, 1.13, 15.32], [10.33, 3.46, 15.34], [8.45, 6.56, 16.33], [8.45, 4.25, 16.42], [8.46, 1.94, 16.42], [10.33, 7.31, 17.44], [10.33, 0.41, 17.49], [10.33, 5.0, 17.5], [8.45, 8.08, 18.52], [8.46, 3.48, 18.58], [8.45, 1.18, 18.59], [10.34, 6.54, 19.61], [10.33, 4.23, 19.68], [10.33, 1.94, 19.68], [8.46, 7.32, 20.69], [8.46, 0.42, 20.73], [8.46, 5.03, 20.74], [10.34, 8.09, 21.72], [10.34, 3.56, 21.84], [10.34, 1.17, 21.91], [0.95, 0.23, 10.92]]}, "run_times": ["search for forms and paths on the learned potential PET-MAD (199 atoms): 15,088 s on 16 vCPUs (AMD EPYC).", "r²SCAN relaxations of forms, paths and saddles in the DFT code, 46 runs (97 to 199 atoms): 136 to 2,502 s each on 8 vCPUs (AMD EPYC, AMD EPYC 9755, Intel Xeon, Intel Xeon 6975P-C).", "search for forms and paths on the learned potential PET-MAD, 16 runs (97 to 199 atoms): 4 to 1,088 s each on 8 vCPUs (AMD EPYC, Intel Xeon).", "r²SCAN single point, with a search for lower electronic states, in the DFT code, 14 runs (198 to 199 atoms): 42 to 56 s each on one H100.", "PBEsol stresses of the perfect crystal, for its lattice, in the DFT code (3 atoms): 6 s on 16 vCPUs (AMD EPYC).", "PBEsol single point, with a search for lower electronic states, in the DFT code, 5 runs (198 to 199 atoms): 26 to 47 s each on one H100.", "RPBE stresses of the perfect crystal, for its lattice, in the DFT code (3 atoms): 6 s on 16 vCPUs (AMD EPYC).", "RPBE single point, with a search for lower electronic states, in the DFT code, 5 runs (198 to 199 atoms): 27 to 31 s each on one H100.", "r²SCAN single point, with a search for lower electronic states, in the DFT code, 3 runs (96 to 97 atoms): 340 to 692 s each on 8 vCPUs (AMD EPYC, Intel Xeon).", "PBEsol single point, with a search for lower electronic states, in the DFT code, 3 runs (96 to 97 atoms): 219 to 240 s each on 8 vCPUs (AMD EPYC, Intel Xeon).", "RPBE single point, with a search for lower electronic states, in the DFT code, 3 runs (96 to 97 atoms): 174 to 239 s each on 8 vCPUs (AMD EPYC, Intel Xeon)."]}